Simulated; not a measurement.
{"formula": "La3YCo8P8", "space_group": "P4/mmm", "property": "orbital make-up of the electronic states", "method": {"name": "r²SCAN, with Löwdin's projections of the states", "program": "our DFT code", "known_error": "In our tests on 61 crystals, our DFT code and VASP agreed within 0.05 eV on a centre and 1 point on a share nine times in ten, but another choice of orbitals often changes a share by 10 to 60% of itself, and typically moves a centre by 0.1 eV, or by 0.3 for an early metal's d and 0.7 for a metal's p."}, "notes": ["Our DFT code projects the states on free atoms' orbitals, made orthogonal by Löwdin's method, and our own script averages over energy, so counts and shares are approximate.", "A shell's centre is the mean energy of the middle 80% of its filled states, over all its element's atoms, and its marks are the means around their 10% and 90% points. Its count includes its share of the bonds, so a formally empty shell has one too.", "Energies are from the Fermi level, and states are counted down to −12 eV, or −17 for La 5d, Y 4d and P 3p. A shell may have gaps between its marks, so its centre is a mean and needn't be a level. Weight in a distant band can pull a mark far out, and the centre too.", "Densities of states are of both spins, and are converged to about 5%, except beside narrow peaks and in dips. Those at the Fermi level are averaged over about 0.1 eV, so beside a steep edge they take in its tail.", "The rest of the states lies in shells that aren't named, such as most elements' outer s, or in no orbital, as between the atoms. Most metals' empty p shells aren't projected on, so their neighbours' counts and shares take in part of that weight.", "The d shells of La and Y are wide enough to take in part of the neighbours' states, so their weight in the filled states and at the Fermi level can be too high.", "The f shell of La is empty in the free atom, so its count is mixed in from other states, and its weight in the filled states and at the Fermi level depends much on the projection.", "The remaining notes are on the crystal's structure and ground state.", "r²SCAN can give a metal moments that are too large, or that the real one lacks, and can choose the wrong order."], "caution": "The crystal's structure or ground state is in some doubt; see the notes after the results.", "values": {"filled_shells": {"La 5d": {"electrons_per_atom": 2.2, "centre_eV": -3.06, "lower_mark_eV": null, "upper_mark_eV": -0.3}, "La 4f": {"electrons_per_atom": 0.2, "centre_eV": -1.88, "lower_mark_eV": -5.7, "upper_mark_eV": -0.2}, "Y 4d": {"electrons_per_atom": 2.3, "centre_eV": null, "lower_mark_eV": null, "upper_mark_eV": -0.5}, "Co 3d": {"electrons_per_atom": 8.0, "centre_eV": -2.29, "lower_mark_eV": -4.7, "upper_mark_eV": -0.7}, "P 3p": {"electrons_per_atom": 3.7, "centre_eV": -4.62, "lower_mark_eV": -6.5, "upper_mark_eV": -2.0}}, "states_at_the_fermi_level_per_eV_per_atom": 0.5, "mean_states_per_eV_per_atom_in_ranges_from_the_fermi_level": {"−1.5 to 0 eV": 0.89, "−0.3 to 0 eV": 0.59, "0 to 0.3 eV": 0.46, "0 to 1.5 eV": 0.55}, "shares_at_the_fermi_level_percent": {"Co 3d": 47, "P 3p": 20, "La 5d": 17, "Y 4d": 4, "La 4f": 3, "the rest": 9}, "states_at_the_fermi_level_per_eV_per_atom_of_its_element": {"La 5d": 0.57, "La 4f": 0.11, "Y 4d": 0.35, "Co 3d": 0.59, "P 3p": 0.25}}, "structure": {"cell": {"a": 3.827, "c": 21.013}, "sites": [["La", "1a", 0, 0, 0], ["La", "2h", 0.5, 0.5, 0.2597], ["Y", "1b", 0, 0, 0.5], ["Co", "4i", 0, 0.5, 0.1297], ["Co", "4i", 0, 0.5, 0.3891], ["P", "2g", 0, 0, 0.1817], ["P", "2g", 0, 0, 0.3358], ["P", "2h", 0.5, 0.5, 0.0775], ["P", "2h", 0.5, 0.5, 0.4416]], "relaxed_in": "r²SCAN", "starting_structure": "a guess, made by putting other elements into another crystal's structure, and relaxing or resizing it with learned potentials"}, "ground_state": {"method": "r²SCAN", "program": "our DFT code", "energy_above_hull_meV_per_atom": 0, "magnetic_order": "antiferromagnetic", "kind_of_order_is_decided_in_this_method": false}, "notes_on_the_results": {"notes": ["Part of Y 4d lies far down, among the s bands, which pull its lower mark down to −10.5 eV, and can pull its centre too, which comes out at −3.60 eV, so neither is given as a value.", "Part of La 5d lies far down, among the s bands, which pull its lower mark down to −9.4 eV, so that isn't given as a value.", "Within 1.5 eV of the Fermi level the density of states, per eV and atom and averaged over about 0.1 eV, is highest (1.43) at the lower end of that range. Within 1.5 eV of the Fermi level it is lowest (0.37) at +0.50 eV.", "The remaining notes are on the crystal's structure and ground state.", "The magnetic order is undecided, since the lowest states are too close to rank with confidence."]}, "run_times": {"this_property": ["Our DFT code, r²SCAN single point with density of states (40 atoms, 243 k-points, 867-point k-mesh for the density of states, spin-polarised): 5.4 min on 16 vCPUs (AMD EPYC)."]}}